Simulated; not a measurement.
{"formula": "Ba2SrRuO6", "space_group": "I4/m", "property": "magnetic ground state among collinear orders", "method": {"name": "r²SCAN", "program": "dft", "known_error": "On oxides and halides that come out as metals without a U in our tests, it told rightly whether a magnet has a net moment or is an antiferromagnet in 25 of 44, and gave moments to 32 of 38 that have no magnetic order. Its competing phases and elements may have used one too. Put on one zero, their energies agreed within 0.13 meV per atom in nine of ten, but about one magnetic run in fifty ended in another state."}, "notes": ["The moments are spins alone, and a site's is that within a sphere whose radius is about 0.4 of its atom's shortest bond. That holds only a third to three quarters of a 4d or 5d ion's spin.", "A label such as O2 counts that element's sites, in the structure's order.", "The polarisation is averaged over about 0.1 eV.", "Without a U, r²SCAN can turn an insulating oxide or halide with moments into a metal.", "r²SCAN can give a metal moments that are too large, or that the real one lacks, and can choose the wrong order."], "caution": "Some of these results are doubtful; see the notes after them.", "values": {"magnetic_order": "ferromagnetic", "kind_of_order_is_decided_in_this_method": false, "net_moment_μB_per_formula_unit": 2.0, "magnetisation_T": 0.15, "site_moments_μB": {"Ru": 1.07, "O2": 0.05, "O1": 0.1}, "spin_polarisation_at_fermi_level_percent": 100, "whole_band_gap_of_the_insulating_spin_eV": 1.13, "list_of_orders": [{"order": "parallel spins", "energy_meV_per_magnetic_atom": 0}, {"order": "spins opposed in 1/3 of the Ru–Ru pairs at 5.98 Å", "energy_meV_per_magnetic_atom": 5.2}, {"order": "spins opposed in 2/3 of the Ru–Ru pairs at 5.98 Å", "energy_meV_per_magnetic_atom": 12.6}, {"order": "spins opposed in half of the Ru–Ru pairs at 5.98 Å", "energy_meV_per_magnetic_atom": 13.9}, {"order": "spins opposed in all of the Ru–Ru pairs at 5.98 Å", "energy_meV_per_magnetic_atom": 18.4}]}, "structure": {"cell": {"a": 5.974, "c": 8.695}, "sites": [["Ba", "4d", 0, 0.5, 0.25], ["Sr", "2a", 0, 0, 0], ["Ru", "2b", 0, 0, 0.5], ["O", "4e", 0, 0, 0.276], ["O", "8h", 0.2306, 0.3295, 0]], "relaxed_in": "r²SCAN", "starting_structure": "a guess, made by putting other elements into another crystal's structure, and relaxing or resizing it with learned potentials"}, "ground_state": {"method": "r²SCAN", "program": "dft", "energy_above_hull_meV_per_atom": 2}, "notes_on_the_results": {"notes": ["By their coarse meshes of k-points, the list's energies can be several meV off.", "The crystal's relaxation began in space group R-3 with 10 atoms in the primitive cell, and didn't keep that symmetry, though it ended within 0.03 Å of some that it had lacked.", "The magnetic order is undecided, since the lowest states are too close to rank with confidence. One of them has opposed spins and no net moment, and the values are for another.", "This is the lowest state found from eight collinear starts. The list's distances and energies, per Ru, are from rougher runs with fewer k-points, on the structure to which parallel spins first relaxed. With the two compared states relaxed and with the full k-points, the best other state lies 2.4 meV per Ru higher. The list leaves out the state without moments, which lies at +416.", "Parallel spins gain 13.1 meV per Ru on leaving the crystal's symmetry, under which the electrons share a degenerate level's orbitals equally. That comes from filling some of those orbitals rather than others, together with the distortion, and mostly from the filling if the atoms hardly move.", "It is a half-metal, with its gap in the minority spin.", "The ground state leaves out spin–orbit coupling, which is strong on Ru, and can change or remove the moments, and with them the order and any gap."]}}